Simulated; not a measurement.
{"reaction": "MoF6 + SiH3 → MoF5 + SiH3F", "what": "Abstraction in the gas: SiH3 takes F from Mo.", "about": "One reaction of two uncharged molecules in the gas. The first is a precursor for atomic layer or chemical vapour deposition, a fragment of one or the product of its earlier exchanges, and the other a co-reactant, etchant, by-product or radical that it may meet. Such reactions run where doses overlap, and are only analogues of those on a surface. The reaction was listed by rule, so the same pair may react faster in another way, and its molecules may never have been made. Each is taken as a monomer, though some, such as BH3 and many of Al's, dimerise. Formulas show which atoms are joined, and no multiple bonds.", "method": {"program": "PySCF 2.15.1, in Gaussian basis sets with density fitting. Elements beyond Kr have scalar-relativistic core potentials, and lighter ones no relativity.", "search": "The learned potential OrbMol-v2 searched each molecule's shapes, conformers and spins. It sought the path from random guesses with the bonds half made, and by drawing the free molecules together, and followed each saddle down on both sides. Isomers of one complex are taken to interconvert freely.", "structures": "The lowest few forms of each molecule and the lowest path's saddles were relaxed in ωB97X-D3(BJ), in def2-TZVP with def2-SVP on C and H. So were that path's intermediates, and the reactants' complex and the deepest one where the potential binds them by over 34 kJ/mol, in one whole spin. That functional also gave the harmonic vibrations (by finite differences), the dipoles, the Mayer bond orders and the Hirshfeld charges, whose free atoms are spherical, spin-restricted Hartree–Fock ones.", "energies": "Single points on those structures in def2-TZVPD, with no counterpoise correction. ωB97M-V is the main method, and each molecule has the spin that is lowest in it. Open shells are unrestricted, and so is a singlet saddle, pair's complex or molecule with a partly filled d shell, where ωB97X-D3(BJ) finds that lower. Those states were tested for stability only in that functional, from which the others start. The d⁰ molecules of Cr, Ru and Os were tested too, unless a doubt says otherwise, but are taken as open shells only where all four functionals prefer that by 8 kJ/mol or more, since exact exchange favours it. Other singlet molecules are restricted and untested. r²SCAN has no exact exchange, and usually puts barriers too low. Spin–orbit coupling is left out, but for the levels of free O, OH and halogen atoms, which are from separate first-order PBE0 runs in our DFT code.", "CCSD(T)": "On restricted Hartree–Fock orbitals with a frozen core, in def2-TZVPP, plus MP2's change on going to def2-QZVPP. It isn't extrapolated to a complete basis. Transition metals' outer s and p shells, and the d shells of Ga to Br and In to I, are correlated in these valence bases with no counterpoise correction, which overbinds their saddles and complexes (by up to 26 kJ/mol, or 39%, in a few tests in MP2).", "thermal_terms": "Ideal gases at 1 bar, of rigid rotors with unscaled harmonic vibrations, each in one conformer. The entropy of modes under about 100 cm⁻¹ is damped by Grimme's formula. All the methods share these terms.", "rates": "Transition-state theory from the free reactants over each saddle, with Eckart's tunnelling. That is in series with their meeting, as hard spheres 5 Å across, and with the products' parting, by detailed balance with such a meeting (or for a single product, with its falling apart at kT/h). They're forward rates, in the limit of high pressure, with any complex in a steady state. An error of 10 kJ/mol changes one eightfold at 300 °C. The shared entropies' error can be tenfold too, and isn't in the spread."}, "known_errors": ["Against measurements on small molecules, ωB97M-V missed three of our five marks. Its reaction enthalpies are off by 7 kJ/mol on average (8%) in 27 cases with no transition metal, which passed, and by 20 (24%) in 14 with one, which missed. Its 16 rates of abstraction are off threefold on average, which passed. Its 12 other rates are off twentyfold, and their changes between like cases by 106%, which missed. The worst are its only two of transition metals: Ti(NMe2)4 with NH3 is ten million times too slow, for no known reason, and Fe(CO)4 with H2, which changes spin, 20,000 times too fast. Its 20 activation energies are off by 7 kJ/mol (42%), which missed. In that order CCSD(T), which lacks that Ti case, is off by 6%, 16%, elevenfold, eightfold and 21%. Four more cases have no calculated rate. Nearly all the rates are of silanes and germanes, and none is of Mo, W, Ru, Rh or Ir, nor of an exchange between centres, a silylation, an addition to an oxo or a transfer of O.", "In 47 random cases with a rate, most of them small, a separate search from other random starts gave one over ten times higher in 1 (2%), by 300,000 times, and over ten times lower in 2.", "DFT refines only the potential's lowest saddle for a stage, unless that fails. "], "molecules": {"MoF6": {"spin": "singlet", "reacting_bonds": ["Mo–F 1.82 Å, order 0.97"], "charges_e": ["Mo +1.15"], "dipole_D": 0.0, "symmetry_number": 24}, "SiH3": {"spin": "doublet", "dipole_D": 0.01, "symmetry_number": 3}, "MoF5": {"spin": "doublet", "charges_e": ["Mo +1.08"], "dipole_D": 0.73, "symmetry_number": 2}, "SiH3F": {"spin": "singlet", "reacting_bonds": ["Si–F 1.61 Å, order 1.06"], "charges_e": ["Si +0.43"], "dipole_D": 1.32, "symmetry_number": 3}}, "reaction_enthalpy_at_298_K_kJ_mol": {"ωB97M-V": -285.7, "PW6B95-D3(BJ)": -269.7, "PBE0-D3(BJ)": -251.3, "r²SCAN-D4": -197.7, "CCSD(T)": -274.7, "range": "88.0 kJ/mol, 34% of their mean size", "signs": "agree"}, "of_which_zero_point_kJ_mol": 6.9, "reaction_entropy_at_298_K_J_mol_K": 35.0, "ωB97M-V_reaction_free_energy_at_1_bar_kJ_mol": {"100 °C": -298.5, "200 °C": -301.4, "300 °C": -304.2, "400 °C": -306.9}, "paths": [{"whole_spin": "doublet", "tries": 72, "path": "The lowest found. A lower one may exist.", "stages": [{"no_barrier": "On the potential the free reactants can fall together into the products' complex with no barrier. ωB97X-D3(BJ) single points at 16 places on that approach, from +6 to -344 kJ/mol over those molecules in their lowest spins, show none over 4 kJ/mol, though one between two of them wouldn't show, and that functional and basis tend to bind more than ωB97M-V does."}], "lowest_complexes_found": [{"what": "the products' complex", "enthalpy_over_the_free_reactants_at_298_K_kJ_mol": {"ωB97M-V": -329.2, "PW6B95-D3(BJ)": -310.0, "PBE0-D3(BJ)": -286.2, "r²SCAN-D4": -240.2, "range": "89.0 kJ/mol, 31% of their mean size", "signs": "agree"}, "entropy_at_298_K_J_mol_K": -115.6, "parting": ["Mo–F 2.28 Å, order 0.20"], "forming": ["Si–F 1.66 Å, order 0.81"], "charge_on_the_first_reactants_atoms_e": -0.28, "spin_on_them": 1.0}]}], "rates": {"no_saddle": "The methods enter only by the reaction's free energy, so their agreement says nothing of the rate's error.", "°C": [100, 200, 300, 400], "log10_rate_constant_cm3_per_molecule_and_s": {"hard spheres": [-9.4, -9.3, -9.3, -9.2]}, "ωB97M-V_log10_chance_per_collision": [0.0, 0.0, 0.0, 0.0], "ωB97M-V_limited_at_300_°C_by": "the reactants' meeting, so this is only a ceiling, and the need to line up can make the real rate far lower"}, "run_times": ["search over shapes, conformers and spins, with the learned potential OrbMol-v2, 4 runs (4 to 7 atoms): 12 to 24 s each on 4 vCPUs (AMD EPYC, Intel Xeon).", "ωB97X-D3(BJ) relaxations and vibrations, and single points in four functionals, in PySCF (7 atoms): 222 s on 8 vCPUs (Intel Xeon).", "ωB97X-D3(BJ) relaxations and vibrations, and single points in four functionals, in PySCF, 2 runs (4 to 5 atoms): 22 to 30 s each on 4 vCPUs (AMD EPYC).", "ωB97X-D3(BJ) relaxations and vibrations, and single points in four functionals, in PySCF (6 atoms): 1,001 s on 16 vCPUs (AMD EPYC).", "search for a reaction's path, with the learned potential OrbMol-v2 (11 atoms): 99 s on 16 vCPUs (Intel Xeon).", "ωB97X-D3(BJ) single points along a path, in PySCF (11 atoms): 2,570 s on 8 vCPUs (AMD EPYC).", "ωB97X-D3(BJ) relaxation of a complex, its vibrations, and single points in four functionals, in PySCF (11 atoms): 2,115 s on 8 vCPUs (AMD EPYC).", "CCSD(T) in a triple-zeta basis, and MP2 in that and a quadruple-zeta one, in PySCF, 2 runs (6 to 7 atoms): 585 to 2,412 s each on 16 vCPUs (AMD EPYC).", "CCSD(T) in a triple-zeta basis, and MP2 in that and a quadruple-zeta one, in PySCF, 2 runs (4 to 5 atoms): 16 to 18 s each on 4 vCPUs (AMD EPYC)."]}